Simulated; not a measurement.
{"formula": "Y3Ni8Rh", "space_group": "R-3m", "property": "magnetic ground state among collinear orders", "method": {"name": "r²SCAN", "program": "dft", "known_error": "On metals of V to Ni other than oxides and halides in our tests, it told rightly whether a magnet has a net moment or is an antiferromagnet in 82 of 96, made strong magnets' net moments 14% too large on average, and gave moments to 13 of 22 that have no magnetic order. Its competing phases and elements may have used any of our builds. Put on one zero, their energies agreed within 0.13 meV per atom in nine of ten, but about one magnetic run in fifty ended in another state."}, "notes": ["The moments are spins alone, and a site's is that within a sphere whose radius is about 0.4 of its atom's shortest bond.", "A label such as Y1 counts that element's sites, in the structure's order.", "Moments that are too large can reverse the polarisation's sign, as they do in iron.", "In our tests r²SCAN made most magnetic metals' net moments too large, a few by over half. A weak moment can be several times too large, and even a large one may not be real."], "caution": "Some of these results are doubtful; see the notes after them.", "structure": {"cell": {"a": 4.923, "c": 24.822}, "sites": [["Y", "3a", 0, 0, 0], ["Y", "6c", 0, 0, 0.1375], ["Ni", "6c", 0, 0, 0.3335], ["Ni", "18h", 0.1654, 0.8346, 0.2547], ["Rh", "3b", 0, 0, 0.5]], "relaxed_in": "r²SCAN", "starting_structure": "a guess, made by putting other elements into another crystal's structure, and relaxing or resizing it with learned potentials"}, "values": {"magnetic_order": "ferromagnetic", "kind_of_order_is_decided_in_this_method": false, "net_moment_μB_per_formula_unit": 2.2, "magnetisation_T": 0.15, "site_moments_μB": {"Y1": -0.06, "Y2": -0.06, "Ni1": 0.39, "Ni2": 0.35, "Rh": 0.08}, "spin_polarisation_at_fermi_level_percent": -30, "list_of_orders": [{"order": "parallel spins", "energy_meV_per_magnetic_atom": 0}, {"order": "spins opposed in none of the Ni2–Ni2 pairs at 3.90 Å and all at 4.60 Å", "energy_meV_per_magnetic_atom": 2.1}, {"order": "spins opposed in all of the Ni2–Ni2 pairs at 3.90 Å and none at 4.60 Å (0.2 μB on only 3/4 of the Ni)", "energy_meV_per_magnetic_atom": 13.5}, {"order": "no moments", "energy_meV_per_magnetic_atom": 15.0}]}, "ground_state": {"method": "r²SCAN", "program": "dft", "energy_above_hull_meV_per_atom": 5}, "notes_on_the_results": {"notes": ["By their coarse meshes of k-points, the list's energies can be several meV off.", "The polarisation is averaged over about 0.1 eV, and is negative since it favours the minority spin.", "The magnetic order is undecided, since the lowest states are too close to rank with confidence. One of them has opposed spins and no net moment, and the values are for another. DFT often gives a metal weak moments that the real one lacks, so this one's may not be real.", "This is the lowest state found from 34 collinear starts. The list's distances and energies, per Ni, are from rougher runs with fewer k-points, on the structure relaxed from parallel spins. With the two compared states relaxed and with the full k-points, the best other state lies 1.8 meV per Ni higher."]}}